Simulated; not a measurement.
{"property": "wetting of a surface by a metal: the energies of its first pseudomorphic layers", "metal": "Ir", "substrate": "monolayer WS₂", "series": ["Whole layers on monolayer WS₂, by the metal", "Whole layers of Ir, by the substrate"], "slab": "It's one free-standing layer. Its cell has 3 atoms.", "method": "Plane-wave PAW DFT, with a dipole correction, a 15×15 k-mesh and 0.15 eV of Gaussian smearing, from which the energies are extrapolated to none. r²SCAN+rVV10 (cutoff 570 eV) chose the structures. PBEsol (420 eV) and rev-vdW-DF2 (420 eV) relaxed those again wherever they give a value, with no wider search. Each of these has its own lattice constant. In the DFT code each final energy had a search for lower electronic states with collinear spins, which doesn't try every magnetic order. There is no spin–orbit, zero-point or thermal term, and no vibrations were calculated. The free atom is in each method's lowest state, which needn't be the real atom's.", "search": "Each layer has one atom in the face's smallest cell. It was relaxed from several symmetric places on each of the lowest stacks so far. Each method then relaxed the best again from a shifted start with no symmetry, while the other places may be saddles. Structures in which the metal tears the sheet weren't searched for, and can lie lower. The face's smallest cell allows nothing with a longer period, such as a slightly denser or looser layer, a dislocation, a ripple, or an alloy or antiferromagnetic order within a layer, any of which could lie lower. The clean face is unreconstructed too, which favours wetting where the real one reconstructs.", "definitions": "A layer's energy is the best stack's with it less the best without it, for each atom, over the unstrained bulk metal. If the first is negative, a whole layer is lower than large islands on this bare surface, so the metal wets it in equilibrium. If it's positive, this pseudomorphic layer alone doesn't wet.", "known_errors": "This method missed our own mark against measurements. In r²SCAN+rVV10 the first layer's sign gave the observed growth in 29 of 35 pairs, and wrongly said 'wets' in 1 and 'does not wet' in 5, while guessing that metals alone are wetted gets 29. Most of the latter misses are cobalt's. Real growth needn't be in equilibrium, and no nitride or carbide was among those pairs. On twelve of their own faces, metals' layers, which should be zero, were within 0.04 eV of it (about 1% of their cohesive energies). The smallest cell can hold a layer that isn't stable. ", "layers'_energies_over_the_bulk_metal_eV": {"layer 1": {"r²SCAN+rVV10": 3.13, "PBEsol": 3.06, "rev-vdW-DF2": 2.95}, "layer 2": {"r²SCAN+rVV10": 0.74, "PBEsol": 0.73, "rev-vdW-DF2": 0.67}, "layer 3": {"r²SCAN+rVV10": 0.71, "PBEsol": 0.73, "rev-vdW-DF2": 0.67}}, "agreement_on_the_sign": {"layer 1": "all 3 methods agree", "layer 2": "all 3 methods agree", "layer 3": "all 3 methods agree"}, "first_layer's_change_of_the_surface_energy_J_per_m2": {"r²SCAN+rVV10": 5.76, "PBEsol": 5.72, "rev-vdW-DF2": 5.43}, "first_layer's_binding_against_free_atoms_eV": {"r²SCAN+rVV10": 4.45, "PBEsol": 5.32, "rev-vdW-DF2": 4.75}, "free_atom's_unpaired_electrons": {"r²SCAN+rVV10": 3.0, "PBEsol": 3.0, "rev-vdW-DF2": 3.0}, "bulk_metal_cohesive_energy_eV": {"r²SCAN+rVV10": 7.58, "PBEsol": 8.38, "rev-vdW-DF2": 7.71}, "in_r²SCAN+rVV10": {"surface_cell_ang": [[3.17, 0.0], [1.585, 2.745]], "bulk_metal": "fcc, with a = 3.834 Å", "principal_strains_of_the_layers_percent": {"against its own fcc (111)": [16.9, 16.9]}, "clean_slab": {"highest_filled_and_lowest_empty_level_on_the_mesh_from_the_vacuum_eV": [-5.95, -3.98]}, "with 1 layer": {"neighbours_beneath_from_the_first_layer_up": ["1 S at 2.13 Å, and straight above S at a depth of 2.13 Å"], "top_layer's_other_places_over_this_one_eV": {"3 S at 2.25 Å, and straight above W at a depth of 2.88 Å": 0.2}, "bader_charges_from_the_first_layer_up_e": [-0.02], "Hirshfeld_moments_from_the_first_layer_up_muB": [0.44], "top_layer's_d_band_centre_within_-10_to_8_eV_of_the_Fermi_level_eV": -1.52, "work_function_eV": 4.61, "atoms_ang": ["S 1.585 0.915 2.060", "W 0.000 0.000 3.621", "S 1.585 0.915 5.179", "Ir 1.585 0.915 7.312"]}, "with 2 layers": {"neighbours_beneath_from_the_first_layer_up": ["1 S at 2.31 Å, and straight above S at a depth of 2.31 Å", "3 Ir at 2.56 Å"], "bader_charges_from_the_first_layer_up_e": [0.11, -0.04], "Hirshfeld_moments_from_the_first_layer_up_muB": [0.74, 0.99], "top_layer's_d_band_centre_within_-10_to_8_eV_of_the_Fermi_level_eV": -1.9, "work_function_eV": 5.07, "atoms_ang": ["S 1.584 0.913 2.007", "W -0.001 -0.002 3.565", "S 1.584 0.913 5.145", "Ir 1.587 0.918 7.451", "Ir 3.172 1.833 9.236"]}, "with 3 layers": {"neighbours_beneath_from_the_first_layer_up": ["1 S at 2.29 Å, and straight above S at a depth of 2.29 Å", "3 Ir at 2.62 Å", "3 Ir at 2.58 Å, and straight above Ir at a depth of 3.68 Å"], "bader_charges_from_the_first_layer_up_e": [0.01, 0.14, -0.09], "Hirshfeld_moments_from_the_first_layer_up_muB": [0.58, 0.94, 1.07], "top_layer's_d_band_centre_within_-10_to_8_eV_of_the_Fermi_level_eV": -1.87, "work_function_eV": 4.97, "atoms_ang": ["S 1.583 0.913 2.004", "W -0.002 -0.002 3.564", "S 1.583 0.913 5.141", "Ir 1.588 0.919 7.433", "Ir 3.172 1.833 9.303", "Ir 6.342 3.663 11.116"]}}, "run_times": ["r²SCAN+rVV10 scan of a sheet's lattice constant in the DFT code (3 atoms): 13 s on 8 vCPUs (AMD EPYC).", "r²SCAN+rVV10 relaxation of a clean slab (3 atoms): 20 s on 16 vCPUs (AMD EPYC).", "r²SCAN+rVV10 relaxation of whole layers, with the search for lower states, in the DFT code, 22 runs (4 to 6 atoms): 90 to 1,089 s each on 8 vCPUs (AMD EPYC, Intel Xeon).", "r²SCAN+rVV10 relaxation of whole layers from a shifted start, with no symmetry, in the DFT code, 3 runs (4 to 6 atoms): 41 to 67 s each on 8 vCPUs (AMD EPYC).", "PBEsol scan of a sheet's lattice constant in the DFT code (3 atoms): 12 s on 8 vCPUs (AMD EPYC).", "PBEsol relaxation of a clean slab (3 atoms): 4 s on 16 vCPUs (AMD EPYC).", "PBEsol relaxation of whole layers, with the search for lower states, in the DFT code, 3 runs (4 to 6 atoms): 29 to 59 s each on 8 vCPUs (AMD EPYC).", "PBEsol relaxation of whole layers from a shifted start, with no symmetry, in the DFT code, 3 runs (4 to 6 atoms): 17 to 40 s each on 8 vCPUs (AMD EPYC).", "rev-vdW-DF2 scan of a sheet's lattice constant in the DFT code (3 atoms): 23 s on 8 vCPUs (AMD EPYC).", "rev-vdW-DF2 relaxation of a clean slab (3 atoms): 4 s on 16 vCPUs (AMD EPYC).", "rev-vdW-DF2 relaxation of whole layers, with the search for lower states, in the DFT code, 3 runs (4 to 6 atoms): 35 to 68 s each on 8 vCPUs (AMD EPYC).", "rev-vdW-DF2 relaxation of whole layers from a shifted start, with no symmetry, in the DFT code, 3 runs (4 to 6 atoms): 19 to 38 s each on 8 vCPUs (AMD EPYC).", "r²SCAN+rVV10 single point of a clean slab, with the search for lower states, in the DFT code (3 atoms): 23 s on 16 vCPUs (AMD EPYC).", "r²SCAN+rVV10 states of a free atom in the DFT code (1 atoms): 242 s on 8 vCPUs (AMD EPYC).", "r²SCAN+rVV10 relaxation of a bulk metal in the DFT code (1 atoms): 12 s on 8 vCPUs (AMD EPYC).", "PBEsol single point of a clean slab, with the search for lower states, in the DFT code (3 atoms): 9 s on 16 vCPUs (AMD EPYC).", "PBEsol states of a free atom in the DFT code (1 atoms): 30 s on 8 vCPUs (AMD EPYC).", "PBEsol relaxation of a bulk metal in the DFT code (1 atoms): 8 s on 8 vCPUs (AMD EPYC).", "rev-vdW-DF2 single point of a clean slab, with the search for lower states, in the DFT code (3 atoms): 11 s on 16 vCPUs (AMD EPYC).", "rev-vdW-DF2 states of a free atom in the DFT code (1 atoms): 164 s on 8 vCPUs (AMD EPYC).", "rev-vdW-DF2 relaxation of a bulk metal in the DFT code (1 atoms): 7 s on 8 vCPUs (AMD EPYC)."]}